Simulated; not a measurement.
{"material": "I4/mmm Na₂HgO₂(001) on I-42d CuBSe₂(103)", "family": "junctions of semiconductors and insulators", "design": {"substrate": "CuBSe2", "film": "Na2HgO2", "fit": 1}, "method": "One abrupt interface between two stoichiometric slabs in vacuum, at 0 K, with the film strained to the substrate. Indices are on the axes of each space group's standard setting. Each crystal was relaxed beforehand in r²SCAN+rVV10 in VASP. The learned potential PET-MAD ranked its faces and endings, and with D3 chose the arrangement, and but for magnetic metals and some other magnets set the film's thinning and inner displacements and each slab's far face, which DFT holds as they are. r²SCAN+rVV10 in our DFT code (PAW, 480 eV, dipole correction) relaxed up to 6 Å on each side of the interface, and the same atoms of each slab alone, for up to three pairs of endings. The values are those of the pair with the highest work of separation less the cost of its two cuts, which is the potential's less what the bare slabs gain in DFT. Band edges are those of the unstrained bulk crystals in HSE06, plus any spin–orbit shift from r²SCAN in VASP, lined up by the atoms' potentials in each slab's middle, and followed to the interface along any field there.", "check_against_measurements": {"summary": "The valence offsets were compared with published measurements on 103 pairs, whatever face was measured, and the conduction offsets on 40, many of them derived from measured gaps. They were 0.91 and 0.93 eV off (root mean square). Half of the valence offsets were within 0.38 eV, but 19 missed by over 1 eV, and the worst by 3.9 eV. Sorted afterwards, those with a face that is said to be made neutral by a partly filled plane, or with a warning of a field, did no better than predicting no change, and those with a gap of over 6 eV were about 1.2 eV off. The work and the dipole are unchecked. About a fifth of the library was added after this comparison: most of its magnets, ordered alloys and semimetals, every crystal of over 24 atoms, and those with Pr, Nd or a noble gas.", "properties": {"valence offset": {"bar": "missed, with a mean error in a change of 0.92 eV, against a bar of 0.35 and 1.76 for predicting no change", "least_change_taken_as_resolved": "0.95 eV"}, "conduction offset": {"bar": "missed, with a mean error in a change of 0.70 eV, against a bar of 0.35 and 1.42 for predicting no change", "least_change_taken_as_resolved": "0.95 eV"}}}, "known_limit": "Our DFT code often warns that a k-mesh, which is shifted off Γ, lacks the crystal's symmetry. For 107 bulk crystals with that warning, the HSE06 gaps were within 0.1 eV of VASP's. Its effect on the slabs is untested.", "warnings": ["Nothing tests how far the two crystals would react in time, or whether this interface could be grown. Other faces, endings or oxygen contents can give very different values."], "caution": "Some of these results are doubtful; see the notes after them.", "substrate": {"formula": "CuBSe2", "space_group": "I-42d", "lattice_lengths_A": [5.273, 5.273, 9.643], "face": "(103)", "cells_in_the_ending": 1, "outer_planes_before_relaxing": "Cu, Se at 0.3 Å, CuSe at 0.8 Å, B at 1.4 Å", "on_the_relaxed_bare_face": "each element's outermost atom lies at a depth of 0.0 Å for Se, 0.4 Å for Cu and 1.6 Å for B", "hse06_gap_eV": 2.34, "r2scan_rvv10_gap_without_spin_orbit_coupling_eV": 1.66, "spin_orbit_coupling_included": true, "bare_ionisation_energy_eV": 5.58, "bare_electron_affinity_eV": 3.24}, "film": {"formula": "Na2HgO2", "space_group": "I4/mmm", "lattice_lengths_A": [3.349, 3.349, 13.312], "face": "(001)", "cells_in_the_ending": 1, "outer_planes_before_relaxing": "Na, O at 0.4 Å, Hg at 2.4 Å", "on_the_relaxed_bare_face": "each element's outermost atom lies at a depth of 0.0 Å for Na, 0.3 Å for O and 2.3 Å for Hg", "note": "The lattice lengths are the unstrained crystal's, and the bare levels the strained film's.", "hse06_gap_eV": 2.79, "r2scan_rvv10_gap_without_spin_orbit_coupling_eV": 1.97, "spin_orbit_coupling_included": true, "bare_ionisation_energy_eV": 4.32, "bare_electron_affinity_eV": 1.53}, "fit": "9 cells of Na₂HgO₂(001) on 2 of CuBSe₂(103), with [010] along [3-1-1], in 97.7 Å² and 247 atoms; the film is strained by +1.4% and −4.6% in the plane and +0.6% along its normal", "values": {"valence_offset_eV": -0.5, "conduction_offset_eV": -0.05, "work_of_separation_J_per_m2": 0.47, "shortest_distance_across_A": 1.91, "interface_dipole_eV": -1.76, "alignment": "between types I and II, as the two conduction edges are nearly level"}, "standard_errors": {}, "definitions": {"valence_offset_eV": "The film's valence edge less the substrate's.", "conduction_offset_eV": "The film's conduction edge less the substrate's.", "work_of_separation_J_per_m2": "The energy to part the interface into two relaxed slabs, with the film still strained.", "shortest_distance_across_A": "The shortest distance between an atom of the substrate and one of the film.", "interface_dipole_eV": "How far joining raises the film's levels against the substrate's, from where a common vacuum level puts them."}, "search": ["the learned potential PET-MAD, with D3's dispersion, relaxed 32 placings of 2 pairs of endings, and has a work of separation of 0.59 J/m² for this one", "CuBSe₂ ends, before relaxing and in one cell of its face, in Cu, Se at 0.3 Å, CuSe at 0.8 Å, B at 1.4 Å", "Na₂HgO₂ ends, before relaxing and in one cell of its face, in Na, O at 0.4 Å, Hg at 2.4 Å"], "other_endings": ["in the same DFT with CuBSe₂ ending in Se, B at 0.5 Å, Se at 0.8 Å, B at 1.2 Å, which ranks 0.26 J/m² behind: valence offset +0.80 eV, conduction offset +1.25 eV, dipole −1.05 eV and work of separation 0.20 J/m², with a bare ionisation energy of 6.18 eV for CuBSe₂ and Na–Se nearest across (its joined cell's furthest atom, of B, moved 0.78 Å)"], "bonding": "shortest distance across 1.91 Å (O–Cu, the film's atom first); contacts within 1.17 times their covalent radii and 0.7 Å of both atoms' shortest: O–Cu 2.0 per nm² at 1.91–1.93 Å, Na–Se 7.2 per nm² at 2.75–3.32 Å, Na–Cu 1.0 per nm² at 3.39 Å", "structure": {"cell_A": [[2.637, 9.264, 0.0], [-10.547, 0.0, 0.0], [0.0, 0.0, 53.76]], "symbols": "Se B Se B Se Cu Se Cu Se B Se B Se Cu Se Cu Se B Se B Se Cu Se Cu Se B Se B Se Cu Se Cu Se B Se B Se Cu Se Cu Se B Se B Se Cu Se Cu Se B Se B Se Cu Se Cu Se B Se B Se Cu Se Cu Se B Se B Se Cu Se Cu Se B Se B Se Cu Se Cu Se B Se B Se Cu Se Cu Se B Se B Se Cu Se Cu Se B Se B Se Cu Se Cu Se B Se B Se Cu Se Cu Na O Hg O Na Na O Hg O Na Na O Hg O Na Na O Hg O Na Na O Hg O Na Na O Hg O Na Na O Hg O Na Na O Hg O Na Na O Hg O Na Na O Hg O Na Na O Hg O Na Na O Hg O Na Na O Hg O Na Na O Hg O Na Na O Hg O Na Na O Hg O Na Na O Hg O Na Na O Hg O Na Na O Hg O Na Na O Hg O Na Na O Hg O Na Na O Hg O Na Na O Hg O Na Na O Hg O Na Na O Hg O Na Na O Hg O Na Na O Hg O Na", "substrate_atoms": 112, "positions_from_the_learned_potential_A": [[-3.91, 3.36, 7.26], [-4.81, 2.1, 8.33], [-4.21, 0.19, 8.12], [-2.37, 7.96, 9.18], [-6.57, 6.28, 9.03], [-2.74, 4.31, 9.11], [-1.04, 2.55, 9.62], [-2.68, 0.84, 9.9], [-4.04, 8.12, 10.18], [-5.27, 6.44, 10.65], [-4.16, 4.75, 10.98], [-5.29, 3.03, 11.34], [-3.96, 1.48, 11.79], [-2.63, 8.76, 11.98], [-6.35, 7.0, 12.36], [-2.65, 5.27, 12.71], [-1.32, 3.32, 12.91], [-2.64, 1.77, 13.38], [-1.56, 0.02, 13.73], [-5.27, 7.53, 14.07], [-3.96, 5.98, 14.54], [-5.27, 4.02, 14.75], [-3.71, 2.27, 15.1], [-5.27, 0.52, 15.44], [-6.59, 7.82, 15.66], [-2.64, 6.27, 16.13], [-1.56, 4.52, 16.47], [-2.64, 2.77, 16.81], [-1.32, 1.22, 17.28], [-5.27, 8.53, 17.5], [-3.71, 6.77, 17.84], [-5.27, 5.02, 18.19], [-3.96, 3.06, 18.4], [-5.27, 1.51, 18.87], [-6.83, 9.02, 19.21], [-2.64, 7.27, 19.56], [-6.59, 5.73, 20.03], [-2.64, 3.76, 20.24], [-1.08, 2.01, 20.59], [-2.61, 0.25, 20.9], [-3.96, 7.56, 21.15], [-5.28, 6.01, 21.6], [-4.18, 4.28, 21.97], [-5.28, 2.53, 22.3], [-3.96, 0.95, 22.7], [-2.65, 8.26, 23.01], [-6.31, 6.53, 23.35], [-2.77, 4.79, 23.85], [-1.35, 2.83, 23.87], [-2.69, 1.24, 24.3], [-4.08, 8.8, 24.83], [-4.83, 6.97, 24.64], [-3.96, 5.65, 25.77], [-4.78, 3.52, 25.29], [-3.55, 1.7, 26.07], [-2.48, 9.18, 26.57], [-9.19, 3.36, 7.26], [0.46, 2.1, 8.33], [-9.48, 0.19, 8.12], [-7.64, 7.96, 9.18], [-1.3, 6.28, 9.03], [-8.01, 4.31, 9.11], [-6.32, 2.55, 9.62], [-7.95, 0.84, 9.9], [1.23, 8.12, 10.18], [-0.0, 6.44, 10.65], [1.12, 4.75, 10.98], [-0.02, 3.03, 11.34], [-9.23, 1.48, 11.79], [-7.9, 8.76, 11.98], [-1.07, 7.0, 12.36], [-7.92, 5.27, 12.71], [-6.59, 3.32, 12.91], [-7.91, 1.77, 13.38], [-6.83, 0.02, 13.73], [-0.0, 7.53, 14.07], [1.32, 5.98, 14.54], [-0.0, 4.02, 14.75], [-8.99, 2.27, 15.1], [-0.0, 0.52, 15.44], [-1.32, 7.82, 15.66], [-7.91, 6.27, 16.13], [-6.83, 4.52, 16.47], [-7.91, 2.77, 16.81], [-6.59, 1.22, 17.28], [-0.0, 8.53, 17.5], [1.56, 6.77, 17.84], [-0.0, 5.02, 18.19], [-9.23, 3.06, 18.4], [-0.0, 1.51, 18.87], [-1.56, 9.02, 19.21], [-7.91, 7.27, 19.56], [-1.32, 5.73, 20.03], [-7.91, 3.76, 20.24], [-6.35, 2.01, 20.59], [-7.9, 0.25, 20.91], [1.33, 7.56, 21.16], [-0.0, 6.02, 21.59], [1.1, 4.28, 21.97], [-0.0, 2.53, 22.3], [-9.22, 0.95, 22.73], [-7.92, 8.27, 23.05], [-1.05, 6.53, 23.32], [-8.05, 4.77, 23.86], [-6.6, 2.84, 23.9], [-7.95, 1.27, 24.34], [1.15, 8.82, 24.82], [0.39, 6.99, 24.65], [1.22, 5.62, 25.72], [0.39, 3.44, 25.4], [-8.78, 1.68, 26.11], [-0.53, 1.25, 26.64], [-5.33, 4.43, 46.5], [-7.38, 3.39, 46.17], [-3.28, 5.45, 44.17], [-3.28, 5.45, 42.19], [-5.33, 4.43, 41.82], [-3.28, 5.45, 39.89], [-5.33, 4.43, 39.51], [-5.33, 4.42, 37.51], [-5.33, 4.43, 35.51], [-3.28, 5.45, 35.13], [-5.33, 4.43, 33.23], [-7.38, 3.39, 32.9], [-3.27, 5.47, 30.87], [-3.27, 5.48, 28.9], [-5.33, 4.47, 28.46], [-8.55, 5.45, 46.5], [-0.05, 4.42, 46.17], [-6.5, 6.48, 44.17], [-6.51, 6.48, 42.19], [-8.56, 5.45, 41.82], [-6.51, 6.48, 39.89], [-8.56, 5.45, 39.51], [-8.56, 5.45, 37.51], [-8.56, 5.45, 35.51], [-6.51, 6.48, 35.13], [-8.56, 5.46, 33.21], [-0.07, 4.42, 32.86], [-6.49, 6.49, 30.83], [-6.5, 6.49, 28.84], [-8.56, 5.47, 28.51], [-1.23, 6.48, 46.5], [-3.27, 5.45, 46.17], [0.82, 7.51, 44.17], [0.82, 7.51, 42.19], [-1.23, 6.48, 41.82], [0.82, 7.51, 39.89], [-1.23, 6.48, 39.51], [-1.23, 6.48, 37.51], [-1.23, 6.48, 35.51], [0.82, 7.51, 35.13], [-1.23, 6.48, 33.17], [-3.28, 5.47, 32.86], [0.8, 7.51, 30.89], [0.8, 7.53, 28.91], [-1.18, 6.38, 28.28], [-6.21, 1.34, 46.5], [-8.25, 0.31, 46.17], [-4.16, 2.37, 44.17], [-4.16, 2.37, 42.19], [-6.21, 1.34, 41.82], [-4.16, 2.37, 39.89], [-6.21, 1.34, 39.51], [-6.21, 1.34, 37.51], [-6.21, 1.34, 35.51], [-4.16, 2.37, 35.13], [-6.22, 1.35, 33.19], [-8.26, 0.3, 32.91], [-4.18, 2.35, 30.91], [-4.2, 2.29, 28.94], [-6.39, 1.55, 28.4], [-9.43, 2.37, 46.5], [-0.93, 1.34, 46.17], [-7.38, 3.4, 44.17], [-7.39, 3.4, 42.19], [-9.44, 2.37, 41.82], [-7.38, 3.4, 39.89], [-9.44, 2.37, 39.51], [-9.43, 2.37, 37.51], [-9.44, 2.37, 35.51], [-7.38, 3.4, 35.13], [-9.44, 2.36, 33.18], [-0.94, 1.33, 32.56], [-7.36, 3.44, 30.92], [-7.37, 3.51, 28.94], [-9.36, 2.47, 28.65], [-2.11, 3.4, 46.5], [-4.15, 2.37, 46.17], [-0.06, 4.42, 44.17], [-0.06, 4.43, 42.19], [-2.11, 3.4, 41.82], [-0.06, 4.43, 39.89], [-2.11, 3.4, 39.51], [-2.11, 3.39, 37.51], [-2.11, 3.4, 35.51], [-0.06, 4.43, 35.13], [-2.12, 3.41, 33.19], [-4.16, 2.36, 32.9], [-0.1, 4.42, 30.87], [-0.1, 4.39, 28.89], [-2.2, 3.42, 28.37], [-4.45, 7.51, 46.5], [-6.5, 6.48, 46.17], [-2.4, 8.54, 44.17], [-2.41, 8.54, 42.19], [-4.46, 7.51, 41.82], [-2.4, 8.54, 39.89], [-4.46, 7.51, 39.51], [-4.45, 7.51, 37.51], [-4.46, 7.51, 35.51], [-2.4, 8.54, 35.13], [-4.45, 7.51, 33.16], [-6.51, 6.48, 32.82], [-2.45, 8.57, 30.41], [-2.42, 8.49, 28.36], [-4.52, 7.48, 28.3], [-7.67, 8.54, 46.5], [0.83, 7.51, 46.17], [-8.26, 0.31, 44.17], [-8.26, 0.31, 42.19], [-7.68, 8.54, 41.82], [-8.26, 0.31, 39.89], [-7.68, 8.54, 39.51], [-7.68, 8.54, 37.51], [-7.68, 8.54, 35.51], [-8.26, 0.31, 35.13], [-7.67, 8.53, 33.19], [0.8, 7.52, 32.87], [-8.24, 0.29, 30.93], [-8.24, 0.31, 28.96], [-7.6, 8.43, 28.39], [-2.98, 0.31, 46.5], [-2.4, 8.54, 46.17], [-0.94, 1.34, 44.17], [-0.94, 1.34, 42.19], [-2.99, 0.31, 41.82], [-0.94, 1.34, 39.89], [-2.99, 0.31, 39.51], [-2.99, 0.31, 37.51], [-2.99, 0.31, 35.51], [-0.94, 1.34, 35.13], [-3.0, 0.3, 33.11], [-2.42, 8.55, 32.4], [-0.9, 1.31, 30.58], [-0.9, 1.32, 28.55], [-2.93, 0.26, 28.44]], "relaxed_positions_A": [[-3.91, 3.36, 7.26], [-4.81, 2.1, 8.33], [-4.21, 0.19, 8.12], [-2.37, 7.96, 9.18], [-6.57, 6.28, 9.03], [-2.74, 4.31, 9.11], [-1.04, 2.55, 9.62], [-2.68, 0.84, 9.9], [-4.04, 8.12, 10.18], [-5.27, 6.44, 10.65], [-4.16, 4.75, 10.98], [-5.29, 3.03, 11.34], [-3.96, 1.48, 11.79], [-2.63, 8.76, 11.98], [-6.35, 7.0, 12.36], [-2.65, 5.27, 12.71], [-1.32, 3.32, 12.91], [-2.64, 1.77, 13.38], [-1.56, 0.02, 13.73], [-5.27, 7.53, 14.07], [-3.96, 5.98, 14.54], [-5.27, 4.02, 14.75], [-3.71, 2.27, 15.1], [-5.27, 0.52, 15.44], [-6.59, 7.82, 15.66], [-2.64, 6.27, 16.13], [-1.56, 4.52, 16.47], [-2.64, 2.77, 16.81], [-1.32, 1.22, 17.28], [-5.27, 8.53, 17.5], [-3.71, 6.77, 17.84], [-5.27, 5.02, 18.19], [-3.96, 3.06, 18.4], [-5.27, 1.51, 18.87], [-6.83, 9.02, 19.21], [-2.64, 7.27, 19.56], [-6.59, 5.73, 20.03], [-2.64, 3.76, 20.24], [-1.08, 2.01, 20.59], [-2.61, 0.24, 20.89], [-3.96, 7.56, 21.16], [-5.29, 6.0, 21.6], [-4.18, 4.27, 21.97], [-5.28, 2.52, 22.31], [-3.96, 0.93, 22.7], [-2.65, 8.26, 23.02], [-6.31, 6.52, 23.35], [-2.75, 4.76, 23.85], [-1.34, 2.8, 23.88], [-2.69, 1.21, 24.3], [-4.09, 8.8, 24.82], [-4.81, 6.96, 24.63], [-3.93, 5.66, 25.77], [-4.75, 3.53, 25.27], [-3.54, 1.69, 26.06], [-2.48, 9.19, 26.56], [-9.19, 3.36, 7.26], [0.46, 2.1, 8.33], [-9.48, 0.19, 8.12], [-7.64, 7.96, 9.18], [-1.3, 6.28, 9.03], [-8.01, 4.31, 9.11], [-6.32, 2.55, 9.62], [-7.95, 0.84, 9.9], [1.23, 8.12, 10.18], [-0.0, 6.44, 10.65], [1.12, 4.75, 10.98], [-0.02, 3.03, 11.34], [-9.23, 1.48, 11.79], [-7.9, 8.76, 11.98], [-1.07, 7.0, 12.36], [-7.92, 5.27, 12.71], [-6.59, 3.32, 12.91], [-7.91, 1.77, 13.38], [-6.83, 0.02, 13.73], [0.0, 7.53, 14.07], [1.32, 5.98, 14.54], [0.0, 4.02, 14.75], [-8.99, 2.27, 15.1], [0.0, 0.52, 15.44], [-1.32, 7.82, 15.66], [-7.91, 6.27, 16.13], [-6.83, 4.52, 16.47], [-7.91, 2.77, 16.81], [-6.59, 1.22, 17.28], [0.0, 8.53, 17.5], [1.56, 6.77, 17.84], [0.0, 5.02, 18.19], [-9.23, 3.06, 18.4], [0.0, 1.51, 18.87], [-1.56, 9.02, 19.21], [-7.91, 7.27, 19.56], [-1.32, 5.73, 20.03], [-7.91, 3.76, 20.24], [-6.35, 2.01, 20.59], [-7.89, 0.25, 20.91], [1.33, 7.55, 21.17], [-0.01, 6.0, 21.59], [1.09, 4.27, 21.97], [0.0, 2.52, 22.31], [-9.22, 0.94, 22.73], [-7.93, 8.26, 23.06], [-1.05, 6.52, 23.33], [-8.03, 4.75, 23.85], [-6.59, 2.82, 23.9], [-7.96, 1.25, 24.34], [1.14, 8.8, 24.84], [0.42, 6.97, 24.62], [1.25, 5.61, 25.72], [0.4, 3.43, 25.4], [-8.77, 1.65, 26.11], [-0.52, 1.35, 26.67], [-5.33, 4.43, 46.54], [-7.38, 3.4, 46.2], [-3.28, 5.46, 44.21], [-3.29, 5.46, 42.23], [-5.34, 4.43, 41.86], [-3.28, 5.46, 39.93], [-5.34, 4.43, 39.55], [-5.33, 4.43, 37.55], [-5.34, 4.43, 35.55], [-3.28, 5.46, 35.17], [-5.33, 4.44, 33.25], [-7.38, 3.4, 32.92], [-3.27, 5.48, 30.9], [-3.27, 5.5, 28.93], [-5.33, 4.47, 28.48], [-8.55, 5.46, 46.54], [-0.05, 4.43, 46.2], [-6.5, 6.49, 44.21], [-6.51, 6.49, 42.23], [-8.56, 5.46, 41.86], [-6.51, 6.49, 39.93], [-8.56, 5.46, 39.55], [-8.56, 5.46, 37.55], [-8.56, 5.46, 35.55], [-6.51, 6.49, 35.17], [-8.56, 5.46, 33.24], [-0.07, 4.43, 32.87], [-6.49, 6.5, 30.84], [-6.5, 6.49, 28.86], [-8.56, 5.48, 28.53], [-1.23, 6.49, 46.54], [-3.28, 5.46, 46.2], [0.82, 7.52, 44.21], [0.82, 7.52, 42.23], [-1.23, 6.49, 41.86], [0.82, 7.52, 39.93], [-1.23, 6.49, 39.55], [-1.23, 6.49, 37.55], [-1.23, 6.49, 35.55], [0.82, 7.52, 35.17], [-1.24, 6.49, 33.19], [-3.28, 5.47, 32.89], [0.8, 7.53, 30.92], [0.79, 7.54, 28.94], [-1.19, 6.39, 28.29], [-6.21, 1.34, 46.54], [-8.26, 0.31, 46.2], [-4.16, 2.37, 44.21], [-4.16, 2.37, 42.23], [-6.21, 1.34, 41.86], [-4.16, 2.37, 39.93], [-6.21, 1.34, 39.55], [-6.21, 1.34, 37.55], [-6.21, 1.34, 35.55], [-4.16, 2.37, 35.17], [-6.22, 1.35, 33.21], [-8.26, 0.31, 32.94], [-4.18, 2.35, 30.94], [-4.19, 2.29, 28.97], [-6.38, 1.54, 28.42], [-9.43, 2.37, 46.54], [-0.93, 1.34, 46.2], [-7.38, 3.4, 44.21], [-7.39, 3.4, 42.23], [-9.44, 2.37, 41.86], [-7.39, 3.4, 39.93], [-9.44, 2.37, 39.55], [-9.44, 2.37, 37.55], [-9.44, 2.37, 35.55], [-7.39, 3.4, 35.17], [-9.44, 2.37, 33.21], [-0.94, 1.34, 32.58], [-7.36, 3.45, 30.95], [-7.37, 3.5, 28.98], [-9.35, 2.47, 28.68], [-2.11, 3.4, 46.54], [-4.15, 2.37, 46.2], [-0.06, 4.43, 44.21], [-0.06, 4.43, 42.23], [-2.11, 3.4, 41.86], [-0.06, 4.43, 39.93], [-2.11, 3.4, 39.55], [-2.11, 3.4, 37.55], [-2.11, 3.4, 35.55], [-0.06, 4.43, 35.17], [-2.12, 3.41, 33.21], [-4.16, 2.37, 32.92], [-0.1, 4.42, 30.89], [-0.1, 4.39, 28.92], [-2.2, 3.43, 28.39], [-4.45, 7.52, 46.54], [-6.5, 6.49, 46.2], [-2.4, 8.55, 44.21], [-2.41, 8.55, 42.23], [-4.46, 7.52, 41.86], [-2.41, 8.55, 39.93], [-4.46, 7.52, 39.55], [-4.46, 7.52, 37.55], [-4.46, 7.52, 35.55], [-2.41, 8.55, 35.17], [-4.44, 7.52, 33.17], [-6.5, 6.49, 32.82], [-2.44, 8.57, 30.39], [-2.43, 8.5, 28.35], [-4.52, 7.48, 28.31], [-7.67, 8.55, 46.54], [0.83, 7.52, 46.2], [-8.26, 0.31, 44.21], [-8.27, 0.32, 42.23], [-7.68, 8.55, 41.86], [-8.27, 0.32, 39.93], [-7.68, 8.55, 39.55], [-7.68, 8.55, 37.55], [-7.68, 8.55, 35.55], [-8.27, 0.32, 35.17], [-7.68, 8.54, 33.21], [0.8, 7.53, 32.9], [-8.24, 0.3, 30.96], [-8.24, 0.31, 29.0], [-7.59, 8.45, 28.4], [-2.99, 0.31, 46.54], [-2.4, 8.55, 46.2], [-0.94, 1.34, 44.21], [-0.94, 1.34, 42.23], [-2.99, 0.32, 41.86], [-0.94, 1.34, 39.93], [-2.99, 0.31, 39.55], [-2.99, 0.31, 37.55], [-2.99, 0.31, 35.55], [-0.94, 1.34, 35.17], [-3.0, 0.31, 33.13], [-2.42, 8.56, 32.38], [-0.91, 1.33, 30.6], [-0.9, 1.32, 28.56], [-2.93, 0.26, 28.44]], "largest_force_eV_per_A": 0.044}, "notes_on_the_results": {"warnings": ["The joined cell has rearranged, moving an atom of Cu in CuBSe₂ by 1.5 Å, and another search could end elsewhere."]}, "run_times": ["structure search with the learned potential PET-MAD and D3 (247 atoms): 922 s on 16 vCPUs (AMD EPYC).", "r²SCAN+rVV10 potentials and edges of a bulk crystal in our DFT code, 2 runs (5 to 8 atoms): 4 to 9 s each on 16 vCPUs (AMD EPYC).", "HSE06 band edges of a bulk crystal in our DFT code, 2 runs (5 to 8 atoms): 7 to 15 s each on 16 vCPUs (AMD EPYC).", "r²SCAN+rVV10 relaxation of a slab in our DFT code, 5 runs (112 to 247 atoms): 108 to 1,168 s each on 16 vCPUs (AMD EPYC, Intel Xeon).", "r²SCAN+rVV10 single point of a slab in our DFT code, 5 runs (112 to 247 atoms): 70 to 570 s each on 16 vCPUs (Intel Xeon)."]}